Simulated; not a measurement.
{"series": "Adsorption of the methylaluminium chlorides on Si(100)-(2×1), with one Br on each dimer atom, beyond DFT", "what_changes": "the number of Cl", "about": "These values are gathered from the members' own records, and the series may have further members that aren't given here. A pair of members is compared in the methods that have both. The methods disagree on it if two put it in opposite orders, each by more than any stated margin, and it's otherwise too close to tell if one is within that margin. Signs are counted likewise. A percentage is null where the mean size is within the margin. Agreement between methods doesn't show that they're right.", "quantities": [{"quantity": "adsorption energy, in eV", "methods_and_checks": ["Plane-wave PAW DFT, with one adsorbate in a periodic slab's cell. A learned potential proposed the poses, r²SCAN+rVV10 relaxed the best, and the other functionals took its lowest structure, which they relaxed again on metals and left as it was elsewhere, so another form may be lower in them. Each value is for the lowest structure found in which the adsorbate stays whole, counted from the clean slab and the free adsorbate, and is negative for binding. A member that reacted in every start, or in effect in its lowest structure, is missing. Reactions weren't searched for and no barrier was calculated, so a member with no remark on a lower product may be only metastable too. Members can also differ in their cell, as each one's coverage shows, and unlike surfaces in their slab's thickness and in how fully they're ended. The methods beyond DFT are single points on r²SCAN+rVV10's structures. The RPA takes the whole slab and PBEsol's orbitals, and rSE adds renormalised single excitations. A CCSD(T)-corrected value is RPA+rSE's on the slab, or failing that r²SCAN+rVV10's, plus CCSD(T)'s difference from it on a capped cluster."], "members": [{"member": "AlMe3", "note": "0.8 per nm²; Al partly bonded to the surface's Br at 3.06 Å; counted from the monomer, though its vapour can be largely dimers; the search also met a lower product of a reaction, at -1.48 eV in r²SCAN+rVV10; in r²SCAN+rVV10 its class is unchecked against measurements; in CCSD(T) its class is unchecked against measurements", "CCSD(T)-corrected": -0.41, "RPA+rSE": -0.42, "RPA": -0.31, "r²SCAN+rVV10": -0.44, "rev-vdW-DF2": -0.38, "RPBE-D3": -0.38, "HSE06-D3": -0.5, "ωB97M-V": -0.48}, {"member": "AlMe2Cl", "note": "0.8 per nm²; Al partly bonded to the surface's Br at 3.01 Å; counted from the monomer, though its vapour can be largely dimers; the search also met a lower product of a reaction, at -1.33 eV in r²SCAN+rVV10; in r²SCAN+rVV10 its class is unchecked against measurements; in CCSD(T) its class is unchecked against measurements", "CCSD(T)-corrected": -0.43, "RPA+rSE": -0.44, "RPA": -0.33, "r²SCAN+rVV10": -0.46, "rev-vdW-DF2": -0.4, "RPBE-D3": -0.38, "HSE06-D3": -0.52, "ωB97M-V": -0.49}, {"member": "AlCl3", "note": "0.8 per nm²; Al bonded to the surface's Br at 2.71 Å; counted from the monomer, though its vapour can be largely dimers; in r²SCAN+rVV10 its class is unchecked against measurements; in CCSD(T) its class is unchecked against measurements", "CCSD(T)-corrected": -0.5, "RPA+rSE": -0.52, "RPA": -0.38, "r²SCAN+rVV10": -0.53, "rev-vdW-DF2": -0.46, "RPBE-D3": -0.41, "HSE06-D3": -0.64, "ωB97M-V": -0.55}], "agreement": {"margin": 0.05, "all methods": {"on_each_member's_sign": {"agree": 3, "disagree": 0}, "on_each_pair's_order": {"agree": 0, "disagree": 0, "too_close_to_tell": 3}}, "RPA+rSE against CCSD(T)-corrected": {"on_each_member's_sign": {"agree": 3, "disagree": 0}, "on_each_pair's_order": {"agree": 2, "disagree": 0, "too_close_to_tell": 1}, "mean_difference": -0.0133, "mean_absolute_difference_as_percent_of_the_mean_size": 3.0, "mean_absolute_difference_in_changes_between_members_as_percent_of_their_mean_size": 11.1}, "RPA against CCSD(T)-corrected": {"on_each_member's_sign": {"agree": 3, "disagree": 0}, "on_each_pair's_order": {"agree": 1, "disagree": 0, "too_close_to_tell": 2}, "mean_difference": 0.107, "mean_absolute_difference_as_percent_of_the_mean_size": 23.9, "mean_absolute_difference_in_changes_between_members_as_percent_of_their_mean_size": 22.2}, "r²SCAN+rVV10 against CCSD(T)-corrected": {"on_each_member's_sign": {"agree": 3, "disagree": 0}, "on_each_pair's_order": {"agree": 2, "disagree": 0, "too_close_to_tell": 1}, "mean_difference": -0.03, "mean_absolute_difference_as_percent_of_the_mean_size": 6.7, "mean_absolute_difference_in_changes_between_members_as_percent_of_their_mean_size": 0.0}, "rev-vdW-DF2 against CCSD(T)-corrected": {"on_each_member's_sign": {"agree": 3, "disagree": 0}, "on_each_pair's_order": {"agree": 2, "disagree": 0, "too_close_to_tell": 1}, "mean_difference": 0.0333, "mean_absolute_difference_as_percent_of_the_mean_size": 7.5, "mean_absolute_difference_in_changes_between_members_as_percent_of_their_mean_size": 11.1}, "RPBE-D3 against CCSD(T)-corrected": {"on_each_member's_sign": {"agree": 3, "disagree": 0}, "on_each_pair's_order": {"agree": 0, "disagree": 0, "too_close_to_tell": 3}, "mean_difference": 0.0567, "mean_absolute_difference_as_percent_of_the_mean_size": 12.7, "mean_absolute_difference_in_changes_between_members_as_percent_of_their_mean_size": 66.7}, "HSE06-D3 against CCSD(T)-corrected": {"on_each_member's_sign": {"agree": 3, "disagree": 0}, "on_each_pair's_order": {"agree": 2, "disagree": 0, "too_close_to_tell": 1}, "mean_difference": -0.107, "mean_absolute_difference_as_percent_of_the_mean_size": 23.9, "mean_absolute_difference_in_changes_between_members_as_percent_of_their_mean_size": 55.6}, "ωB97M-V against CCSD(T)-corrected": {"on_each_member's_sign": {"agree": 3, "disagree": 0}, "on_each_pair's_order": {"agree": 2, "disagree": 0, "too_close_to_tell": 1}, "mean_difference": -0.06, "mean_absolute_difference_as_percent_of_the_mean_size": 13.4, "mean_absolute_difference_in_changes_between_members_as_percent_of_their_mean_size": 22.2}}}]}